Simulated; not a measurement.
{"series": "Clusters of 2 Co atoms", "what_changes": "the substrate", "about": "These values are gathered from the members' own records, and the series may have further members that aren't given here. A pair of members is compared in the methods that have both. The methods disagree on it if two put it in opposite orders, each by more than any stated margin, and it's otherwise too close to tell if one is within that margin. Signs are counted likewise. A percentage is null where the mean size is within the margin. Agreement between methods doesn't show that they're right.", "quantities": [{"quantity": "binding per atom, against lone adatoms, in eV", "methods_and_checks": ["Slab DFT in our DFT code, on the lowest flat and heaped clusters that a search with learned potentials and DFT found. Each semilocal method relaxed those, and any hybrid's or VASP's values are single points. A positive binding is a gain. One that breaks or much stretches a bond of the slab counts as reacted, and is used only where no other was found, or where most clusters react. A cluster is heaped if an atom sits on top of others, or stands over 1.2 Å above one and clearly further from the slab, so an upright one counts. Any other is called flat, and can be tilted, puckered or even three-dimensional. Either may be a saddle. This method missed our own marks against measurements. In r²SCAN+rVV10, dimers' binding on metals had a median error of 47% (0.09 eV; always guessing the measured median gives 34%), too strong in 6 of 14, with the right sign in 10 of 11 changes over 0.1 eV. Lone atoms' binding, nearly all on metals, had a median error of 26% (0.53 eV; always guessing the measured median gives 15%), too strong in 21 of 26, with the right sign in 48 of 62 changes over 0.1 eV. Whether the flat cluster of six is the lower gave the observed wetting in 50 of 59 pairs, and wrongly said 'wets' in 9 and 'does not wet' in 0, while guessing that metals alone are wetted gets 50. No nitride, silica or passivated face was among these. The search can miss a form's lowest cluster, and the slab, its mesh or a sheet's cell can be too small. A search of twice the effort from another seed, on 25 random pairs whose surface mostly stays intact, ended over 0.1 eV lower for 8 of 129 structures and as much higher for 1 (by at most 1.2 eV, or 11% of that one's binding against free atoms). It found 6 forms that the first hadn't, and missed 3. With a denser mesh (and a metal one layer thicker) or a wider sheet, the binding per atom of 12 clusters of four against free atoms moved by at most 0.09 eV (2%). Heaped less flat moved by at most 0.11 eV (10% of its mean size), but for one case whose new search missed the lowest heap, by 2.0 eV."], "members": [{"member": "4H-SiC(0001), with one H on each top Si atom", "note": "The surface reacts, and a lower structure may well have been missed.", "r²SCAN+rVV10": 0.37, "PBEsol": 0.34, "rev-vdW-DF2": 0.41, "HSE06+D3(BJ)": 0.22}, {"member": "Ag(111)", "r²SCAN+rVV10": 0.22, "RPBE": 0.35}, {"member": "Al(111)", "r²SCAN+rVV10": 0.32, "RPBE": 0.24}, {"member": "Co(0001)", "RPBE": 0.08, "r²SCAN+rVV10": 0.07}, {"member": "Cu(100)", "r²SCAN+rVV10": 0.22, "RPBE": 0.34}, {"member": "Cu(111)", "r²SCAN+rVV10": 0.19, "RPBE": 0.28}, {"member": "Ge(100)-(2×1), with one H on each dimer atom", "note": "In r²SCAN+rVV10 the lone adatom has sunk into the surface, while 2 of the 2 atoms of the cluster that the energies use lie over 1.5 Å higher. So its bindings against lone adatoms include the cost of bringing those up, and don't say how atoms bind when they meet on top of the surface. In PBEsol and rev-vdW-DF2 its lone adatom is another, from a wider search. The surface reacts, and a lower structure may well have been missed.", "r²SCAN+rVV10": 0.52, "PBEsol": 0.08, "rev-vdW-DF2": 0.15, "HSE06+D3(BJ)": 0.55}, {"member": "Ir(111)", "r²SCAN+rVV10": 0.04, "RPBE": 0.1}, {"member": "Mo(110)", "r²SCAN+rVV10": 0.13, "RPBE": 0.08}, {"member": "Mo(110), with half a layer of O in threefold hollows (2×1)", "note": "The surface reacts, and a lower structure may well have been missed.", "r²SCAN+rVV10": 0.21, "RPBE": 0.11}, {"member": "Pt(111)", "note": "Its own record lists doubts.", "r²SCAN+rVV10": 0.0, "RPBE": 0.06}, {"member": "Rh(111)", "note": "Its own record lists doubts.", "PBEsol": 0.21, "r²SCAN+rVV10": 0.13, "RPBE": 0.17}, {"member": "Ru(0001)", "r²SCAN+rVV10": 0.1, "RPBE": 0.06}, {"member": "Ru(0001), with a full layer of H in fcc hollows", "note": "The surface reacts, and a lower structure may well have been missed.", "r²SCAN+rVV10": 0.65, "RPBE": 0.71}, {"member": "Ru(0001), with a quarter layer of O in hcp hollows (2×2)", "note": "A reacted structure lies 0.5 eV lower in r²SCAN+rVV10. Its own record lists doubts.", "r²SCAN+rVV10": 0.32, "RPBE": 0.25}, {"member": "Si(100)-(2×1), with one Cl on each dimer atom", "note": "The cluster that the energies use lies wholly beneath the slab's top layer, so they say nothing of how the metal binds to this surface or wets it. In HSE06+D3(BJ) a structure is from another search. The surface reacts, and a lower structure may well have been missed.", "r²SCAN+rVV10": 0.3, "PBEsol": 0.06, "rev-vdW-DF2": 0.13, "HSE06+D3(BJ)": 0.04}, {"member": "Si(100)-(2×1), with one F on each dimer atom", "note": "The cluster that the energies use lies wholly beneath the slab's top layer, so they say nothing of how the metal binds to this surface or wets it. The surface reacts, and a lower structure may well have been missed.", "r²SCAN+rVV10": 0.08, "PBEsol": -0.04, "rev-vdW-DF2": 0.03, "HSE06+D3(BJ)": 0.14}, {"member": "Si(100)-(2×1), with one H on each dimer atom", "note": "The cluster that the energies use lies wholly beneath the slab's top layer, so they say nothing of how the metal binds to this surface or wets it. The surface reacts, and a lower structure may well have been missed.", "r²SCAN+rVV10": 0.04, "PBEsol": -0.11, "rev-vdW-DF2": -0.02, "HSE06+D3(BJ)": 0.24}, {"member": "Si(100)-(2×1), with one OH and one H on each dimer, and every OH on the same side of the row", "note": "The surface reacts, and a lower structure may well have been missed.", "r²SCAN+rVV10": -0.27, "PBEsol": -0.49, "HSE06+D3(BJ)": -0.03}, {"member": "Si(110), with one H on each top Si atom", "note": "The cluster that the energies use lies wholly beneath the slab's top layer, so they say nothing of how the metal binds to this surface or wets it. The surface reacts, and a lower structure may well have been missed.", "r²SCAN+rVV10": 0.15, "PBEsol": 0.29, "rev-vdW-DF2": 0.27, "HSE06+D3(BJ)": 0.1}, {"member": "Si(111), with one CH₃ on each top Si atom", "note": "Its flat form's atoms differ in height by 1.5 Å, so that form isn't a level layer. The cluster that the energies use lies wholly beneath the slab's top layer, so they say nothing of how the metal binds to this surface or wets it. A cluster on top may be only metastable, and bindings can't be compared between metals here. In PBEsol a structure is from another search. Its own record lists doubts.", "r²SCAN+rVV10": 0.18, "PBEsol": 0.23, "rev-vdW-DF2": 0.24, "HSE06+D3(BJ)": 0.06}, {"member": "Si(111), with one H on each top Si atom", "note": "The cluster that the energies use lies wholly beneath the slab's top layer, so they say nothing of how the metal binds to this surface or wets it. The surface reacts, and a lower structure may well have been missed.", "r²SCAN+rVV10": 0.19, "PBEsol": 0.22, "rev-vdW-DF2": 0.26, "HSE06+D3(BJ)": 0.1}, {"member": "Ta(110)", "r²SCAN+rVV10": 0.0, "RPBE": -0.05}, {"member": "Ti(0001)", "note": "Its own record lists doubts.", "PBEsol": -0.02, "r²SCAN+rVV10": 0.23, "RPBE": 0.01}, {"member": "TiN(111), with a full layer of F in the places of the next N", "note": "A reacted structure lies 1.6 eV lower in r²SCAN+rVV10. Its own record lists doubts.", "r²SCAN+rVV10": 0.44, "RPBE": 0.51}, {"member": "TiN(111), with a full layer of NH in the places of the next N", "note": "A reacted structure lies 1.0 eV lower in r²SCAN+rVV10. Its own record lists doubts.", "r²SCAN+rVV10": 0.07}, {"member": "TiN(111), with a full layer of O in the places of the next N", "r²SCAN+rVV10": -0.17, "RPBE": -0.17}, {"member": "TiN(111), with a full layer of O in the places of the next N, and H on one O in three", "note": "A reacted structure lies 1.9 eV lower in r²SCAN+rVV10. Its own record lists doubts.", "r²SCAN+rVV10": 0.38, "RPBE": 0.62}, {"member": "bare AlN(10-10)", "note": "In PBEsol and rev-vdW-DF2 its lone adatom is another, from a wider search.", "r²SCAN+rVV10": 0.51, "PBEsol": 0.32, "rev-vdW-DF2": 0.44, "HSE06+D3(BJ)": 0.38}, {"member": "bare C54-TiSi₂(001)", "note": "The surface reacts, and a lower structure may well have been missed.", "r²SCAN+rVV10": -0.3, "RPBE": -0.2}, {"member": "bare CoSi₂(111), ending in a Si–Co–Si trilayer", "note": "Its flat form's atoms differ in height by 0.9 Å, so that form isn't a level layer.", "r²SCAN+rVV10": -0.82, "RPBE": -0.76}, {"member": "bare GaAs(110)", "note": "The surface reacts, and a lower structure may well have been missed.", "r²SCAN+rVV10": 0.36, "rev-vdW-DF2": 0.51, "HSE06+D3(BJ)": 0.44}, {"member": "bare GaN(10-10)", "note": "In PBEsol and rev-vdW-DF2 its lone adatom is another, from a wider search. Its own record lists doubts.", "r²SCAN+rVV10": 0.44, "PBEsol": 0.7, "rev-vdW-DF2": 0.73, "HSE06+D3(BJ)": 0.03}, {"member": "bare Ge(100), with buckled dimers (p(2×2))", "note": "In rev-vdW-DF2 its lone adatom is another, from a wider search. The surface reacts, and a lower structure may well have been missed.", "r²SCAN+rVV10": -0.32, "PBEsol": -0.08, "rev-vdW-DF2": -0.12, "HSE06+D3(BJ)": -0.57}, {"member": "bare InP(110)", "note": "In PBEsol and rev-vdW-DF2 its lone adatom is another, from a wider search. The surface reacts, and a lower structure may well have been missed.", "r²SCAN+rVV10": 0.2, "PBEsol": 0.57, "rev-vdW-DF2": 0.39, "HSE06+D3(BJ)": -0.16}, {"member": "bare IrO₂(110)", "note": "Its own record lists doubts.", "r²SCAN+rVV10": 0.31, "RPBE": 0.21}, {"member": "bare MgO(100)", "r²SCAN+rVV10": 0.46, "PBEsol": 1.12, "rev-vdW-DF2": 0.94, "HSE06+D3(BJ)": 0.25}, {"member": "bare NiAl(110)", "r²SCAN+rVV10": 0.02, "RPBE": 0.07}, {"member": "bare NiSi(010), in the setting Pnma, whose b is the shortest axis", "note": "The surface reacts, and a lower structure may well have been missed.", "r²SCAN+rVV10": -0.02, "RPBE": -0.01}, {"member": "bare RuAl(110)", "note": "Its own record lists doubts.", "PBEsol": -0.01, "r²SCAN+rVV10": -0.03, "RPBE": 0.03}, {"member": "bare RuO₂(110)", "note": "A reacted structure lies 0.5 eV lower in PBEsol. In r²SCAN+rVV10 its lone adatom is another, from a wider search. Its own record lists doubts.", "PBEsol": 0.2, "r²SCAN+rVV10": 0.06, "RPBE": 0.01}, {"member": "bare Si(100), with buckled dimers (p(2×2))", "note": "The cluster that the energies use lies wholly beneath the slab's top layer, so they say nothing of how the metal binds to this surface or wets it. A reacted structure lies 0.9 eV lower in r²SCAN+rVV10. Its own record lists doubts.", "r²SCAN+rVV10": -0.92, "rev-vdW-DF2": -0.9, "HSE06+D3(BJ)": -0.48}, {"member": "bare Si₀.₅Ge₀.₅(100), with buckled dimers (p(2×2))", "note": "The surface reacts, and a lower structure may well have been missed.", "r²SCAN+rVV10": -0.24, "PBEsol": -0.21, "rev-vdW-DF2": -0.22, "HSE06+D3(BJ)": -0.53}, {"member": "bare TaC(100)", "r²SCAN+rVV10": 0.62, "RPBE": 0.58}, {"member": "bare TiC(100)", "r²SCAN+rVV10": 0.44, "RPBE": 0.36}, {"member": "bare TiN(100)", "r²SCAN+rVV10": 0.56, "RPBE": 0.64}, {"member": "bare TiN(111), ending in Ti", "note": "Its own record lists doubts.", "PBEsol": 0.06, "r²SCAN+rVV10": 0.12, "RPBE": 0.04}, {"member": "bare WC(0001), ending in W", "r²SCAN+rVV10": -0.07, "RPBE": -0.03}, {"member": "bare ZrN(100)", "r²SCAN+rVV10": 0.4, "RPBE": 0.41}, {"member": "bare bixbyite In₂O₃(111)", "note": "The cluster that the energies use lies wholly beneath the slab's top layer, so they say nothing of how the metal binds to this surface or wets it. The surface reacts, and a lower structure may well have been missed.", "r²SCAN+rVV10": -0.17, "PBEsol": 0.2, "rev-vdW-DF2": -0.07, "HSE06+D3(BJ)": -0.5}, {"member": "bare cubic TaN(100), distorted", "note": "Its own record lists doubts.", "PBEsol": 0.41, "r²SCAN+rVV10": 0.48, "RPBE": 0.32}, {"member": "bare hexagonal La₂O₃(0001)", "r²SCAN+rVV10": 0.67, "PBEsol": 1.33, "rev-vdW-DF2": 1.11, "HSE06+D3(BJ)": 0.46}, {"member": "bare monoclinic HfO₂(-111)", "note": "Its own record lists doubts.", "r²SCAN+rVV10": 0.66, "PBEsol": 1.03, "rev-vdW-DF2": 0.93, "HSE06+D3(BJ)": 0.59}, {"member": "bare monoclinic WO₃(001)", "note": "Its heaped form reaches 1.6 Å deeper than the flat one, into the surface or a hollow of it, and so isn't a mound on top. Its own record lists doubts.", "r²SCAN+rVV10": -0.48, "PBEsol": -0.06, "rev-vdW-DF2": -0.01, "HSE06+D3(BJ)": -0.77}, {"member": "bare monoclinic ZrO₂(-111)", "note": "Its own record lists doubts.", "r²SCAN+rVV10": 0.67, "PBEsol": 1.03, "rev-vdW-DF2": 0.93, "HSE06+D3(BJ)": 0.61}, {"member": "bare rutile TiO₂(110)", "note": "The cluster that the energies use lies wholly beneath the slab's top layer, so they say nothing of how the metal binds to this surface or wets it. Its own record lists doubts.", "r²SCAN+rVV10": -0.12, "PBEsol": -0.13, "rev-vdW-DF2": -0.12}, {"member": "bare tetragonal W₂N(001), of the β-Mo₂N type", "note": "The surface reacts, and a lower structure may well have been missed.", "PBEsol": -0.11, "r²SCAN+rVV10": -0.09, "RPBE": -0.08}, {"member": "bare wurtzite ZnO(10-10)", "note": "In PBEsol and rev-vdW-DF2 its lone adatom is another, from a wider search. Its own record lists doubts.", "r²SCAN+rVV10": 0.43, "PBEsol": 0.41, "rev-vdW-DF2": 0.53, "HSE06+D3(BJ)": 0.04}, {"member": "bare α-MoO₃(010)", "note": "In r²SCAN+rVV10 the lone adatom has sunk into the surface, while 1 of the 2 atoms of the cluster that the energies use lies over 1.5 Å higher. So its bindings against lone adatoms include the cost of bringing those up, and don't say how atoms bind when they meet on top of the surface. Its flat form's atoms differ in height by 2.0 Å, so that form isn't a level layer. Its own record lists doubts.", "r²SCAN+rVV10": -0.51, "PBEsol": -0.46, "rev-vdW-DF2": -0.46, "HSE06+D3(BJ)": -0.41}, {"member": "bare β-Mo₂N(001)", "note": "A reacted structure lies 1.1 eV lower in PBEsol. Its own record lists doubts.", "PBEsol": 0.03, "r²SCAN+rVV10": -0.02, "RPBE": -0.01}, {"member": "bare β-Si₃N₄(0001)", "r²SCAN+rVV10": -0.2, "PBEsol": -0.01, "rev-vdW-DF2": 0.02, "HSE06+D3(BJ)": -0.28}, {"member": "bare θ-TaN(0001), ending in Ta", "note": "Its own record lists doubts.", "PBEsol": -0.04, "r²SCAN+rVV10": -0.05, "RPBE": -0.04}, {"member": "graphene", "r²SCAN+rVV10": 0.93, "PBEsol": 0.65, "rev-vdW-DF2": 0.89}, {"member": "hydroxylated monoclinic HfO₂(-111), with 2.3 terminal OH and 2.3 bridging OH per nm²", "r²SCAN+rVV10": 0.58, "PBEsol": 0.26, "rev-vdW-DF2": 0.28, "HSE06+D3(BJ)": 0.72}, {"member": "monolayer 1T-HfS₂", "note": "A reacted structure lies 0.3 eV lower in r²SCAN+rVV10. Its own record lists doubts.", "r²SCAN+rVV10": -0.22, "PBEsol": -0.2, "rev-vdW-DF2": -0.15, "HSE06+D3(BJ)": -0.22}, {"member": "monolayer 1T-PtSe₂", "note": "A reacted structure lies 1.8 eV lower in r²SCAN+rVV10. Its own record lists doubts.", "r²SCAN+rVV10": -0.08, "HSE06+D3(BJ)": -0.19}, {"member": "monolayer 1T-SnS₂", "note": "The surface reacts, and a lower structure may well have been missed.", "r²SCAN+rVV10": 0.17, "PBEsol": 0.35, "rev-vdW-DF2": 0.3, "HSE06+D3(BJ)": 0.1}, {"member": "monolayer MoSe₂", "note": "Its flat form's atoms differ in height by 1.8 Å, so that form isn't a level layer. A reacted structure lies 0.3 eV lower in r²SCAN+rVV10. Its own record lists doubts.", "r²SCAN+rVV10": 0.33, "PBEsol": 0.33, "rev-vdW-DF2": 0.35, "HSE06+D3(BJ)": 0.26}, {"member": "monolayer MoTe₂", "note": "In r²SCAN+rVV10 the lone adatom has sunk into the surface, while 1 of the 2 atoms of the cluster that the energies use lies over 1.5 Å higher. So its bindings against lone adatoms include the cost of bringing those up, and don't say how atoms bind when they meet on top of the surface. Its flat form's atoms differ in height by 0.8 Å, so that form isn't a level layer. Its heaped form reaches 2.1 Å deeper than the flat one, into the surface or a hollow of it, and so isn't a mound on top. A reacted structure lies 1.7 eV lower in r²SCAN+rVV10. Its own record lists doubts.", "r²SCAN+rVV10": -0.39, "PBEsol": -0.5, "rev-vdW-DF2": -0.47, "HSE06+D3(BJ)": -0.36}, {"member": "monolayer WSe₂", "note": "Its flat form's atoms differ in height by 1.6 Å, so that form isn't a level layer. A reacted structure lies 1.4 eV lower in r²SCAN+rVV10. Its own record lists doubts.", "r²SCAN+rVV10": 0.48, "PBEsol": 0.49, "rev-vdW-DF2": 0.52, "HSE06+D3(BJ)": 0.52}, {"member": "monolayer WS₂", "note": "A reacted structure lies 1.1 eV lower in r²SCAN+rVV10. Its own record lists doubts.", "r²SCAN+rVV10": 0.21, "PBEsol": 0.3, "rev-vdW-DF2": 0.27, "HSE06+D3(BJ)": 0.24}, {"member": "monolayer h-BN", "note": "Its own record lists doubts.", "r²SCAN+rVV10": 0.85, "HSE06+D3(BJ)": 0.86}, {"member": "α-cristobalite SiO₂(101) with 2.4 OSiMe₃ and 2.4 OH per nm²", "note": "A reacted structure lies 0.6 eV lower in r²SCAN+rVV10. Its own record lists doubts.", "r²SCAN+rVV10": 0.94, "PBEsol": 1.48, "rev-vdW-DF2": 1.26, "HSE06+D3(BJ)": 0.64}, {"member": "α-cristobalite SiO₂(101) with 4.9 Cl per nm²", "note": "In r²SCAN+rVV10 the lone adatom has sunk into the surface, while 2 of the 2 atoms of the cluster that the energies use lie over 1.5 Å higher. So its bindings against lone adatoms include the cost of bringing those up, and don't say how atoms bind when they meet on top of the surface. A reacted structure lies 2.2 eV lower in r²SCAN+rVV10. Its own record lists doubts.", "r²SCAN+rVV10": 0.66, "rev-vdW-DF2": 0.56, "HSE06+D3(BJ)": 0.91}, {"member": "α-cristobalite SiO₂(101) with 4.9 F per nm²", "note": "Its flat form's atoms differ in height by 1.3 Å, so that form isn't a level layer.", "r²SCAN+rVV10": 1.16, "PBEsol": 1.82, "rev-vdW-DF2": 1.44, "HSE06+D3(BJ)": 0.75}, {"member": "α-cristobalite SiO₂(101) with 4.9 NH₂ per nm²", "note": "A reacted structure lies 1.4 eV lower in r²SCAN+rVV10. Its own record lists doubts.", "r²SCAN+rVV10": 0.37, "PBEsol": 0.22, "rev-vdW-DF2": 0.29, "HSE06+D3(BJ)": 0.48}, {"member": "α-cristobalite SiO₂(101) with 4.9 Si–CH₃ per nm²", "note": "A reacted structure lies 1.3 eV lower in r²SCAN+rVV10. Its own record lists doubts.", "r²SCAN+rVV10": 0.93, "PBEsol": 1.52, "rev-vdW-DF2": 1.35, "HSE06+D3(BJ)": 0.77}, {"member": "α-cristobalite SiO₂(101) with 4.9 Si–H per nm²", "note": "A reacted structure lies 0.4 eV lower in r²SCAN+rVV10. Its own record lists doubts.", "r²SCAN+rVV10": 1.16, "PBEsol": 1.73, "rev-vdW-DF2": 1.55, "HSE06+D3(BJ)": 0.93}, {"member": "α-cristobalite SiO₂(101) with 4.9 single silanols per nm²", "note": "Its own record lists doubts.", "r²SCAN+rVV10": 0.87, "PBEsol": 1.45, "HSE06+D3(BJ)": 0.61}, {"member": "β-Si₃N₄(0001) with 6.0 Si–H and 6.0 NH per nm²", "note": "The surface reacts, and a lower structure may well have been missed.", "r²SCAN+rVV10": 0.61, "PBEsol": 0.87, "rev-vdW-DF2": 0.72, "HSE06+D3(BJ)": 0.37}, {"member": "β-Si₃N₄(10-10) with 4.5 NH₂ and 4.5 NH per nm²", "note": "Its own record lists doubts.", "r²SCAN+rVV10": 0.71, "PBEsol": 1.3, "rev-vdW-DF2": 1.09, "HSE06+D3(BJ)": 0.58}]}, {"quantity": "energy per atom over the bulk metal, in eV", "methods_and_checks": ["Slab DFT in our DFT code, on the lowest flat and heaped clusters that a search with learned potentials and DFT found. Each semilocal method relaxed those, and any hybrid's or VASP's values are single points. A positive binding is a gain. One that breaks or much stretches a bond of the slab counts as reacted, and is used only where no other was found, or where most clusters react. A cluster is heaped if an atom sits on top of others, or stands over 1.2 Å above one and clearly further from the slab, so an upright one counts. Any other is called flat, and can be tilted, puckered or even three-dimensional. Either may be a saddle. This method missed our own marks against measurements. In r²SCAN+rVV10, dimers' binding on metals had a median error of 47% (0.09 eV; always guessing the measured median gives 34%), too strong in 6 of 14, with the right sign in 10 of 11 changes over 0.1 eV. Lone atoms' binding, nearly all on metals, had a median error of 26% (0.53 eV; always guessing the measured median gives 15%), too strong in 21 of 26, with the right sign in 48 of 62 changes over 0.1 eV. Whether the flat cluster of six is the lower gave the observed wetting in 50 of 59 pairs, and wrongly said 'wets' in 9 and 'does not wet' in 0, while guessing that metals alone are wetted gets 50. No nitride, silica or passivated face was among these. The search can miss a form's lowest cluster, and the slab, its mesh or a sheet's cell can be too small. A search of twice the effort from another seed, on 25 random pairs whose surface mostly stays intact, ended over 0.1 eV lower for 8 of 129 structures and as much higher for 1 (by at most 1.2 eV, or 11% of that one's binding against free atoms). It found 6 forms that the first hadn't, and missed 3. With a denser mesh (and a metal one layer thicker) or a wider sheet, the binding per atom of 12 clusters of four against free atoms moved by at most 0.09 eV (2%). Heaped less flat moved by at most 0.11 eV (10% of its mean size), but for one case whose new search missed the lowest heap, by 2.0 eV."], "members": [{"member": "4H-SiC(0001), with one H on each top Si atom", "note": "The surface reacts, and a lower structure may well have been missed.", "r²SCAN+rVV10": 2.16, "PBEsol": 1.82, "rev-vdW-DF2": 2.1}, {"member": "Ag(111)", "r²SCAN+rVV10": 2.07, "RPBE": 2.13}, {"member": "Al(111)", "r²SCAN+rVV10": 1.41, "RPBE": 0.99}, {"member": "Co(0001)", "RPBE": 0.91, "r²SCAN+rVV10": 0.87}, {"member": "Cu(100)", "RPBE": 1.4}, {"member": "Cu(111)", "r²SCAN+rVV10": 1.57, "RPBE": 1.67}, {"member": "Ge(100)-(2×1), with one H on each dimer atom", "note": "In PBEsol and rev-vdW-DF2 its lone adatom is another, from a wider search. The surface reacts, and a lower structure may well have been missed.", "r²SCAN+rVV10": 1.71, "PBEsol": 1.67, "rev-vdW-DF2": 1.67}, {"member": "Ir(111)", "r²SCAN+rVV10": 0.77, "RPBE": 0.82}, {"member": "Mo(110)", "r²SCAN+rVV10": 0.53, "RPBE": 0.32}, {"member": "Mo(110), with half a layer of O in threefold hollows (2×1)", "note": "The surface reacts, and a lower structure may well have been missed.", "r²SCAN+rVV10": 1.28, "RPBE": 1.41}, {"member": "Pt(111)", "note": "Its own record lists doubts.", "r²SCAN+rVV10": 0.74, "RPBE": 0.88}, {"member": "Rh(111)", "note": "Its own record lists doubts.", "PBEsol": 1.21, "r²SCAN+rVV10": 0.94, "RPBE": 0.99}, {"member": "Ru(0001)", "r²SCAN+rVV10": 0.77, "RPBE": 0.75}, {"member": "Ru(0001), with a full layer of H in fcc hollows", "note": "The surface reacts, and a lower structure may well have been missed.", "r²SCAN+rVV10": 1.08, "RPBE": 1.12}, {"member": "Ru(0001), with a quarter layer of O in hcp hollows (2×2)", "note": "A reacted structure lies 0.5 eV lower in r²SCAN+rVV10. Its own record lists doubts.", "r²SCAN+rVV10": 1.15, "RPBE": 1.31}, {"member": "Si(100)-(2×1), with one Cl on each dimer atom", "note": "The cluster that the energies use lies wholly beneath the slab's top layer, so they say nothing of how the metal binds to this surface or wets it. In HSE06+D3(BJ) a structure is from another search. The surface reacts, and a lower structure may well have been missed.", "r²SCAN+rVV10": 1.11, "PBEsol": 0.68, "rev-vdW-DF2": 1.01}, {"member": "Si(100)-(2×1), with one F on each dimer atom", "note": "The cluster that the energies use lies wholly beneath the slab's top layer, so they say nothing of how the metal binds to this surface or wets it. The surface reacts, and a lower structure may well have been missed.", "r²SCAN+rVV10": 1.03, "PBEsol": 0.6, "rev-vdW-DF2": 0.93}, {"member": "Si(100)-(2×1), with one H on each dimer atom", "note": "The cluster that the energies use lies wholly beneath the slab's top layer, so they say nothing of how the metal binds to this surface or wets it. The surface reacts, and a lower structure may well have been missed.", "r²SCAN+rVV10": 1.37, "PBEsol": 1.0, "rev-vdW-DF2": 1.28}, {"member": "Si(100)-(2×1), with one NH₂ and one H on each dimer, and every NH₂ on the same side of the row", "note": "The surface reacts, and a lower structure may well have been missed.", "r²SCAN+rVV10": 1.19, "PBEsol": 0.93, "rev-vdW-DF2": 1.17}, {"member": "Si(100)-(2×1), with one OH and one H on each dimer, and every OH on the same side of the row", "note": "The surface reacts, and a lower structure may well have been missed.", "r²SCAN+rVV10": 1.44, "PBEsol": 1.15, "rev-vdW-DF2": 1.4}, {"member": "Si(110), with one H on each top Si atom", "note": "The cluster that the energies use lies wholly beneath the slab's top layer, so they say nothing of how the metal binds to this surface or wets it. The surface reacts, and a lower structure may well have been missed.", "r²SCAN+rVV10": 1.44, "PBEsol": 0.94, "rev-vdW-DF2": 1.32}, {"member": "Si(111), with one CH₃ on each top Si atom", "note": "Its flat form's atoms differ in height by 1.5 Å, so that form isn't a level layer. The cluster that the energies use lies wholly beneath the slab's top layer, so they say nothing of how the metal binds to this surface or wets it. A cluster on top may be only metastable, and bindings can't be compared between metals here. In PBEsol a structure is from another search. Its own record lists doubts.", "r²SCAN+rVV10": 1.44, "PBEsol": 0.95, "rev-vdW-DF2": 1.31}, {"member": "Si(111), with one H on each top Si atom", "note": "The cluster that the energies use lies wholly beneath the slab's top layer, so they say nothing of how the metal binds to this surface or wets it. The surface reacts, and a lower structure may well have been missed.", "r²SCAN+rVV10": 1.46, "PBEsol": 0.97, "rev-vdW-DF2": 1.33}, {"member": "Si₀.₅Ge₀.₅(100)-(2×1), with one H on each dimer atom", "note": "The cluster that the energies use lies wholly beneath the slab's top layer, so they say nothing of how the metal binds to this surface or wets it. The surface reacts, and a lower structure may well have been missed.", "r²SCAN+rVV10": 1.53}, {"member": "Ta(110)", "r²SCAN+rVV10": 0.25, "RPBE": 0.03}, {"member": "Ti(0001)", "note": "Its own record lists doubts.", "PBEsol": 0.06, "r²SCAN+rVV10": 0.51, "RPBE": 0.02}, {"member": "TiN(111), with a full layer of F in the places of the next N", "note": "A reacted structure lies 1.6 eV lower in r²SCAN+rVV10. Its own record lists doubts.", "r²SCAN+rVV10": 3.51, "RPBE": 3.08}, {"member": "TiN(111), with a full layer of NH in the places of the next N", "note": "A reacted structure lies 1.0 eV lower in r²SCAN+rVV10. Its own record lists doubts.", "r²SCAN+rVV10": 1.79}, {"member": "TiN(111), with a full layer of O in the places of the next N", "r²SCAN+rVV10": 2.21, "RPBE": 2.45}, {"member": "TiN(111), with a full layer of O in the places of the next N, and H on one O in three", "note": "A reacted structure lies 1.9 eV lower in r²SCAN+rVV10. Its own record lists doubts.", "r²SCAN+rVV10": 2.73, "RPBE": 2.67}, {"member": "bare AlN(10-10)", "note": "In PBEsol and rev-vdW-DF2 its lone adatom is another, from a wider search.", "r²SCAN+rVV10": 1.66, "PBEsol": 2.18, "rev-vdW-DF2": 1.92}, {"member": "bare C54-TiSi₂(001)", "note": "The surface reacts, and a lower structure may well have been missed.", "r²SCAN+rVV10": -1.38, "RPBE": -1.29}, {"member": "bare CoSi₂(111), ending in a Si–Co–Si trilayer", "note": "Its flat form's atoms differ in height by 0.9 Å, so that form isn't a level layer.", "r²SCAN+rVV10": 0.19, "RPBE": 0.24}, {"member": "bare GaAs(110)", "note": "The surface reacts, and a lower structure may well have been missed.", "r²SCAN+rVV10": 1.43, "PBEsol": 1.34, "rev-vdW-DF2": 1.31}, {"member": "bare GaN(10-10)", "note": "In PBEsol and rev-vdW-DF2 its lone adatom is another, from a wider search. Its own record lists doubts.", "r²SCAN+rVV10": 1.65, "PBEsol": 1.95, "rev-vdW-DF2": 1.68}, {"member": "bare Ge(100), with buckled dimers (p(2×2))", "note": "In rev-vdW-DF2 its lone adatom is another, from a wider search. The surface reacts, and a lower structure may well have been missed.", "r²SCAN+rVV10": 0.8, "PBEsol": 0.26, "rev-vdW-DF2": 0.45}, {"member": "bare InP(110)", "note": "In PBEsol and rev-vdW-DF2 its lone adatom is another, from a wider search. The surface reacts, and a lower structure may well have been missed.", "r²SCAN+rVV10": 1.15, "PBEsol": 0.77, "rev-vdW-DF2": 0.72}, {"member": "bare IrO₂(110)", "note": "Its own record lists doubts.", "r²SCAN+rVV10": 0.56, "RPBE": 1.03}, {"member": "bare MgO(100)", "r²SCAN+rVV10": 2.84, "PBEsol": 3.15, "rev-vdW-DF2": 2.92}, {"member": "bare NiAl(110)", "r²SCAN+rVV10": 1.22, "RPBE": 1.33}, {"member": "bare NiSi(010), in the setting Pnma, whose b is the shortest axis", "note": "The surface reacts, and a lower structure may well have been missed.", "r²SCAN+rVV10": -0.12, "RPBE": -0.26}, {"member": "bare RuAl(110)", "note": "Its own record lists doubts.", "PBEsol": 1.11, "r²SCAN+rVV10": 0.91, "RPBE": 0.88}, {"member": "bare RuO₂(110)", "note": "A reacted structure lies 0.5 eV lower in PBEsol. In r²SCAN+rVV10 its lone adatom is another, from a wider search. Its own record lists doubts.", "PBEsol": 1.59, "r²SCAN+rVV10": 1.12, "RPBE": 1.38}, {"member": "bare Si(100), with buckled dimers (p(2×2))", "note": "The cluster that the energies use lies wholly beneath the slab's top layer, so they say nothing of how the metal binds to this surface or wets it. A reacted structure lies 0.9 eV lower in r²SCAN+rVV10. Its own record lists doubts.", "r²SCAN+rVV10": 0.52, "rev-vdW-DF2": 0.54}, {"member": "bare Si₀.₅Ge₀.₅(100), with buckled dimers (p(2×2))", "note": "The surface reacts, and a lower structure may well have been missed.", "r²SCAN+rVV10": 0.37, "PBEsol": -0.14, "rev-vdW-DF2": 0.15}, {"member": "bare TaC(100)", "r²SCAN+rVV10": 1.29, "RPBE": 1.11}, {"member": "bare TiC(100)", "r²SCAN+rVV10": 1.49, "RPBE": 1.43}, {"member": "bare TiN(100)", "r²SCAN+rVV10": 2.01, "RPBE": 1.86}, {"member": "bare TiN(111), ending in Ti", "note": "Its own record lists doubts.", "PBEsol": 0.57, "r²SCAN+rVV10": 0.6, "RPBE": 0.35}, {"member": "bare WC(0001), ending in W", "r²SCAN+rVV10": 0.53, "RPBE": 0.42}, {"member": "bare ZrN(100)", "r²SCAN+rVV10": 1.55, "RPBE": 1.47}, {"member": "bare bixbyite In₂O₃(111)", "note": "The cluster that the energies use lies wholly beneath the slab's top layer, so they say nothing of how the metal binds to this surface or wets it. The surface reacts, and a lower structure may well have been missed.", "r²SCAN+rVV10": 1.06, "PBEsol": 1.41, "rev-vdW-DF2": 1.17}, {"member": "bare cubic TaN(100), distorted", "note": "Its own record lists doubts.", "PBEsol": 1.51, "r²SCAN+rVV10": 1.54, "RPBE": 1.52}, {"member": "bare hexagonal La₂O₃(0001)", "r²SCAN+rVV10": 2.45, "PBEsol": 2.76, "rev-vdW-DF2": 2.56}, {"member": "bare monoclinic HfO₂(-111)", "note": "Its own record lists doubts.", "r²SCAN+rVV10": 2.15, "PBEsol": 2.68, "rev-vdW-DF2": 2.47}, {"member": "bare monoclinic WO₃(001)", "note": "Its heaped form reaches 1.6 Å deeper than the flat one, into the surface or a hollow of it, and so isn't a mound on top. Its own record lists doubts.", "r²SCAN+rVV10": 1.14, "PBEsol": 1.44, "rev-vdW-DF2": 1.47}, {"member": "bare monoclinic ZrO₂(-111)", "note": "Its own record lists doubts.", "r²SCAN+rVV10": 2.16, "PBEsol": 2.66, "rev-vdW-DF2": 2.45}, {"member": "bare rutile TiO₂(110)", "note": "The cluster that the energies use lies wholly beneath the slab's top layer, so they say nothing of how the metal binds to this surface or wets it. Its own record lists doubts.", "r²SCAN+rVV10": 1.64, "PBEsol": 1.88, "rev-vdW-DF2": 2.0}, {"member": "bare tetragonal W₂N(001), of the β-Mo₂N type", "note": "The surface reacts, and a lower structure may well have been missed.", "PBEsol": -0.06, "r²SCAN+rVV10": -0.07, "RPBE": 0.02}, {"member": "bare wurtzite ZnO(10-10)", "note": "In PBEsol and rev-vdW-DF2 its lone adatom is another, from a wider search. Its own record lists doubts.", "r²SCAN+rVV10": 1.99, "PBEsol": 2.38, "rev-vdW-DF2": 2.06}, {"member": "bare α-MoO₃(010)", "note": "Its flat form's atoms differ in height by 2.0 Å, so that form isn't a level layer. Its own record lists doubts.", "r²SCAN+rVV10": 0.92, "PBEsol": 1.14, "rev-vdW-DF2": 1.14}, {"member": "bare β-Mo₂N(001)", "note": "A reacted structure lies 1.1 eV lower in PBEsol. Its own record lists doubts.", "PBEsol": 1.08, "r²SCAN+rVV10": 1.15, "RPBE": 1.17}, {"member": "bare β-Si₃N₄(0001)", "r²SCAN+rVV10": 0.5, "PBEsol": 0.71, "rev-vdW-DF2": 0.63}, {"member": "bare θ-TaN(0001), ending in Ta", "note": "Its own record lists doubts.", "PBEsol": 0.18, "r²SCAN+rVV10": 0.16, "RPBE": -0.03}, {"member": "chlorinated monoclinic HfO₂(-111), with 2.3 terminal Cl and 6.9 bridging Cl per nm²", "note": "The surface reacts, and a lower structure may well have been missed.", "r²SCAN+rVV10": 1.93, "PBEsol": 1.93, "rev-vdW-DF2": 1.92}, {"member": "graphene", "r²SCAN+rVV10": 3.15, "PBEsol": 3.41, "rev-vdW-DF2": 3.13}, {"member": "hydroxylated monoclinic HfO₂(-111), with 2.3 terminal OH and 2.3 bridging OH per nm²", "r²SCAN+rVV10": 2.21, "PBEsol": 2.68, "rev-vdW-DF2": 2.49}, {"member": "monolayer 1T-HfS₂", "note": "A reacted structure lies 0.3 eV lower in r²SCAN+rVV10. Its own record lists doubts.", "r²SCAN+rVV10": 1.57, "PBEsol": 1.17, "rev-vdW-DF2": 1.34}, {"member": "monolayer 1T-PtSe₂", "note": "A reacted structure lies 1.8 eV lower in r²SCAN+rVV10. Its own record lists doubts.", "r²SCAN+rVV10": 2.45, "PBEsol": 2.6, "rev-vdW-DF2": 2.51}, {"member": "monolayer 1T-SnS₂", "note": "The surface reacts, and a lower structure may well have been missed.", "r²SCAN+rVV10": 0.75, "PBEsol": 0.37, "rev-vdW-DF2": 0.36}, {"member": "monolayer MoSe₂", "note": "Its flat form's atoms differ in height by 1.8 Å, so that form isn't a level layer. A reacted structure lies 0.3 eV lower in r²SCAN+rVV10. Its own record lists doubts.", "r²SCAN+rVV10": 2.57, "PBEsol": 2.55, "rev-vdW-DF2": 2.5}, {"member": "monolayer MoTe₂", "note": "Its flat form's atoms differ in height by 0.8 Å, so that form isn't a level layer. Its heaped form reaches 2.1 Å deeper than the flat one, into the surface or a hollow of it, and so isn't a mound on top. A reacted structure lies 1.7 eV lower in r²SCAN+rVV10. Its own record lists doubts.", "r²SCAN+rVV10": 1.85, "PBEsol": 1.79, "rev-vdW-DF2": 1.76}, {"member": "monolayer WSe₂", "note": "Its flat form's atoms differ in height by 1.6 Å, so that form isn't a level layer. A reacted structure lies 1.4 eV lower in r²SCAN+rVV10. Its own record lists doubts.", "r²SCAN+rVV10": 2.71, "PBEsol": 2.62, "rev-vdW-DF2": 2.58}, {"member": "monolayer WS₂", "note": "A reacted structure lies 1.1 eV lower in r²SCAN+rVV10. Its own record lists doubts.", "r²SCAN+rVV10": 2.54, "PBEsol": 2.35, "rev-vdW-DF2": 2.39}, {"member": "monolayer h-BN", "note": "Its own record lists doubts.", "r²SCAN+rVV10": 3.29, "PBEsol": 3.65, "rev-vdW-DF2": 3.35}, {"member": "α-cristobalite SiO₂(101) with 2.4 OSiMe₃ and 2.4 OH per nm²", "note": "A reacted structure lies 0.6 eV lower in r²SCAN+rVV10. Its own record lists doubts.", "r²SCAN+rVV10": 3.15, "PBEsol": 3.64, "rev-vdW-DF2": 3.33}, {"member": "α-cristobalite SiO₂(101) with 4.9 Cl per nm²", "note": "A reacted structure lies 2.2 eV lower in r²SCAN+rVV10. Its own record lists doubts.", "r²SCAN+rVV10": 3.47, "rev-vdW-DF2": 3.59}, {"member": "α-cristobalite SiO₂(101) with 4.9 F per nm²", "note": "Its flat form's atoms differ in height by 1.3 Å, so that form isn't a level layer.", "r²SCAN+rVV10": 3.46, "PBEsol": 3.84, "rev-vdW-DF2": 3.58}, {"member": "α-cristobalite SiO₂(101) with 4.9 NH₂ per nm²", "note": "A reacted structure lies 1.4 eV lower in r²SCAN+rVV10. Its own record lists doubts.", "r²SCAN+rVV10": 3.0, "PBEsol": 3.29, "rev-vdW-DF2": 3.04}, {"member": "α-cristobalite SiO₂(101) with 4.9 Si–CH₃ per nm²", "note": "A reacted structure lies 1.3 eV lower in r²SCAN+rVV10. Its own record lists doubts.", "r²SCAN+rVV10": 3.42, "PBEsol": 3.84, "rev-vdW-DF2": 3.48}, {"member": "α-cristobalite SiO₂(101) with 4.9 Si–H per nm²", "note": "A reacted structure lies 0.4 eV lower in r²SCAN+rVV10. Its own record lists doubts.", "r²SCAN+rVV10": 3.3, "PBEsol": 3.67, "rev-vdW-DF2": 3.42}, {"member": "α-cristobalite SiO₂(101) with 4.9 single silanols per nm²", "note": "Its own record lists doubts.", "r²SCAN+rVV10": 3.18, "PBEsol": 3.56, "rev-vdW-DF2": 3.27}, {"member": "β-Si₃N₄(0001) with 6.0 Si–H and 6.0 NH per nm²", "note": "The surface reacts, and a lower structure may well have been missed.", "r²SCAN+rVV10": 2.5, "PBEsol": 2.31, "rev-vdW-DF2": 2.34}, {"member": "β-Si₃N₄(10-10) with 4.5 NH₂ and 4.5 NH per nm²", "note": "Its own record lists doubts.", "r²SCAN+rVV10": 2.81, "PBEsol": 3.24, "rev-vdW-DF2": 2.91}]}, {"quantity": "heaped less flat, for the whole cluster (positive if flat is lower), in eV", "methods_and_checks": ["Slab DFT in our DFT code, on the lowest flat and heaped clusters that a search with learned potentials and DFT found. Each semilocal method relaxed those, and any hybrid's or VASP's values are single points. A positive binding is a gain. One that breaks or much stretches a bond of the slab counts as reacted, and is used only where no other was found, or where most clusters react. A cluster is heaped if an atom sits on top of others, or stands over 1.2 Å above one and clearly further from the slab, so an upright one counts. Any other is called flat, and can be tilted, puckered or even three-dimensional. Either may be a saddle. This method missed our own marks against measurements. In r²SCAN+rVV10, dimers' binding on metals had a median error of 47% (0.09 eV; always guessing the measured median gives 34%), too strong in 6 of 14, with the right sign in 10 of 11 changes over 0.1 eV. Lone atoms' binding, nearly all on metals, had a median error of 26% (0.53 eV; always guessing the measured median gives 15%), too strong in 21 of 26, with the right sign in 48 of 62 changes over 0.1 eV. Whether the flat cluster of six is the lower gave the observed wetting in 50 of 59 pairs, and wrongly said 'wets' in 9 and 'does not wet' in 0, while guessing that metals alone are wetted gets 50. No nitride, silica or passivated face was among these. The search can miss a form's lowest cluster, and the slab, its mesh or a sheet's cell can be too small. A search of twice the effort from another seed, on 25 random pairs whose surface mostly stays intact, ended over 0.1 eV lower for 8 of 129 structures and as much higher for 1 (by at most 1.2 eV, or 11% of that one's binding against free atoms). It found 6 forms that the first hadn't, and missed 3. With a denser mesh (and a metal one layer thicker) or a wider sheet, the binding per atom of 12 clusters of four against free atoms moved by at most 0.09 eV (2%). Heaped less flat moved by at most 0.11 eV (10% of its mean size), but for one case whose new search missed the lowest heap, by 2.0 eV."], "members": [{"member": "TiN(111), with a full layer of F in the places of the next N", "note": "A reacted structure lies 1.6 eV lower in r²SCAN+rVV10. Its own record lists doubts.", "r²SCAN+rVV10": -0.17}, {"member": "TiN(111), with a full layer of NH in the places of the next N", "note": "A reacted structure lies 1.0 eV lower in r²SCAN+rVV10. Its own record lists doubts.", "r²SCAN+rVV10": 1.22}, {"member": "TiN(111), with a full layer of O in the places of the next N", "r²SCAN+rVV10": 0.73, "RPBE": 0.04}, {"member": "TiN(111), with a full layer of O in the places of the next N, and H on one O in three", "note": "A reacted structure lies 1.9 eV lower in r²SCAN+rVV10. Its own record lists doubts.", "r²SCAN+rVV10": 0.15, "RPBE": -0.01}, {"member": "bare IrO₂(110)", "note": "Its own record lists doubts.", "r²SCAN+rVV10": 2.8, "RPBE": 1.87}, {"member": "bare MgO(100)", "r²SCAN+rVV10": 0.26, "PBEsol": 0.43, "rev-vdW-DF2": 0.25, "HSE06+D3(BJ)": 0.07}, {"member": "bare RuO₂(110)", "note": "A reacted structure lies 0.5 eV lower in PBEsol. In r²SCAN+rVV10 its lone adatom is another, from a wider search. Its own record lists doubts.", "PBEsol": 1.9, "r²SCAN+rVV10": 1.95, "RPBE": 1.22}, {"member": "bare Si(100), with buckled dimers (p(2×2))", "note": "The cluster that the energies use lies wholly beneath the slab's top layer, so they say nothing of how the metal binds to this surface or wets it. A reacted structure lies 0.9 eV lower in r²SCAN+rVV10. Its own record lists doubts.", "r²SCAN+rVV10": 1.36, "HSE06+D3(BJ)": 0.88}, {"member": "bare monoclinic WO₃(001)", "note": "Its heaped form reaches 1.6 Å deeper than the flat one, into the surface or a hollow of it, and so isn't a mound on top. Its own record lists doubts.", "r²SCAN+rVV10": 0.15, "PBEsol": -0.21, "rev-vdW-DF2": -0.12, "HSE06+D3(BJ)": -0.25}, {"member": "bare α-MoO₃(010)", "note": "Its flat form's atoms differ in height by 2.0 Å, so that form isn't a level layer. Its own record lists doubts.", "r²SCAN+rVV10": -0.06, "HSE06+D3(BJ)": -0.12}, {"member": "graphene", "r²SCAN+rVV10": -0.55, "PBEsol": -0.57, "rev-vdW-DF2": -0.6}, {"member": "monolayer 1T-HfS₂", "note": "A reacted structure lies 0.3 eV lower in r²SCAN+rVV10. Its own record lists doubts.", "r²SCAN+rVV10": 1.44, "PBEsol": 2.07, "rev-vdW-DF2": 1.68, "HSE06+D3(BJ)": 1.03}, {"member": "monolayer 1T-PtSe₂", "note": "A reacted structure lies 1.8 eV lower in r²SCAN+rVV10. Its own record lists doubts.", "r²SCAN+rVV10": 0.59, "PBEsol": 0.76, "rev-vdW-DF2": 0.45, "HSE06+D3(BJ)": 0.6}, {"member": "monolayer MoSe₂", "note": "Its flat form's atoms differ in height by 1.8 Å, so that form isn't a level layer. A reacted structure lies 0.3 eV lower in r²SCAN+rVV10. Its own record lists doubts.", "r²SCAN+rVV10": 0.5, "PBEsol": 1.03, "rev-vdW-DF2": 0.66, "HSE06+D3(BJ)": -0.18}, {"member": "monolayer WSe₂", "note": "Its flat form's atoms differ in height by 1.6 Å, so that form isn't a level layer. A reacted structure lies 1.4 eV lower in r²SCAN+rVV10. Its own record lists doubts.", "r²SCAN+rVV10": 0.43, "PBEsol": 1.07, "rev-vdW-DF2": 0.69, "HSE06+D3(BJ)": -0.42}, {"member": "monolayer WS₂", "note": "A reacted structure lies 1.1 eV lower in r²SCAN+rVV10. Its own record lists doubts.", "r²SCAN+rVV10": 0.5, "PBEsol": 1.34, "rev-vdW-DF2": 0.81, "HSE06+D3(BJ)": -0.14}, {"member": "monolayer h-BN", "note": "Its own record lists doubts.", "r²SCAN+rVV10": -0.42, "PBEsol": -0.29, "HSE06+D3(BJ)": -0.37}, {"member": "α-cristobalite SiO₂(101) with 2.4 OSiMe₃ and 2.4 OH per nm²", "note": "A reacted structure lies 0.6 eV lower in r²SCAN+rVV10. Its own record lists doubts.", "r²SCAN+rVV10": 0.16, "PBEsol": 0.02, "rev-vdW-DF2": 0.01, "HSE06+D3(BJ)": 0.07}, {"member": "α-cristobalite SiO₂(101) with 4.9 Cl per nm²", "note": "A reacted structure lies 2.2 eV lower in r²SCAN+rVV10. Its own record lists doubts.", "r²SCAN+rVV10": 0.16, "rev-vdW-DF2": -0.02, "HSE06+D3(BJ)": 0.17}, {"member": "α-cristobalite SiO₂(101) with 4.9 F per nm²", "note": "Its flat form's atoms differ in height by 1.3 Å, so that form isn't a level layer.", "r²SCAN+rVV10": 0.31, "PBEsol": 0.42, "rev-vdW-DF2": 0.14, "HSE06+D3(BJ)": -0.03}, {"member": "α-cristobalite SiO₂(101) with 4.9 NH₂ per nm²", "note": "A reacted structure lies 1.4 eV lower in r²SCAN+rVV10. Its own record lists doubts.", "r²SCAN+rVV10": -0.03, "PBEsol": -0.57, "rev-vdW-DF2": -0.38, "HSE06+D3(BJ)": 0.11}, {"member": "α-cristobalite SiO₂(101) with 4.9 Si–CH₃ per nm²", "note": "A reacted structure lies 1.3 eV lower in r²SCAN+rVV10. Its own record lists doubts.", "r²SCAN+rVV10": -0.12, "HSE06+D3(BJ)": -0.26}, {"member": "α-cristobalite SiO₂(101) with 4.9 Si–H per nm²", "note": "A reacted structure lies 0.4 eV lower in r²SCAN+rVV10. Its own record lists doubts.", "r²SCAN+rVV10": 0.13, "HSE06+D3(BJ)": 0.16}, {"member": "α-cristobalite SiO₂(101) with 4.9 single silanols per nm²", "note": "Its own record lists doubts.", "r²SCAN+rVV10": -0.13, "PBEsol": -0.24, "rev-vdW-DF2": -0.23, "HSE06+D3(BJ)": -0.14}, {"member": "β-Si₃N₄(10-10) with 4.5 NH₂ and 4.5 NH per nm²", "note": "Its own record lists doubts.", "r²SCAN+rVV10": 0.09, "PBEsol": -0.35, "rev-vdW-DF2": -0.3, "HSE06+D3(BJ)": 0.13}]}]}